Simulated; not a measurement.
{"formula": "Ra3RhO6", "space_group": "C2/m", "property": "effective masses", "method": {"name": "r²SCAN without spin–orbit coupling or phonons, as the bare bands' conductivity masses, averaged over each edge's carriers at 300 K", "program": "The DFT code and BoltzTraP2 26.3.1", "known_error": "We have no test on magnets, whose masses depend strongly on the functional."}, "notes": ["A carrier's mass is the harmonic mean over directions.", "The distance to the next band is the least at one k-point, among the states within 0.1 eV of the edge.", "Spin–orbit coupling on its heavy atoms can change the masses markedly.", "The moments are held in their order, which a real crystal may have lost at 300 K. Another order, even of nearly the same energy, can halve or double a heavy mass.", "The remaining notes are on the crystal's structure and ground state.", "Nearly all the compounds of Ra from which the hull is built are copies of like elements' compounds, so a missing competing phase is likelier than usual.", "The magnetic orders were compared without spin–orbit coupling, which is strong on Rh, and can change which is lowest.", "r²SCAN can choose the wrong magnetic order, or give one to a crystal that really has none."], "caution": "Some of these results are doubtful; see the notes after them.", "values": {"electron_mass_mₑ": 2.2, "electron_masses_by_direction_mₑ": {"along b": 1.3, "at 8° from c": 2.1, "at 8° from the normal to the bc plane": 6.9}, "electron_density_of_states_mass_mₑ": 2.0, "effective_density_of_conduction_states_at_300_K_per_cm3": 7.2e+19, "distance_to_the_next_conduction_band_of_its_spin_eV": 0.18, "hole_mass_mₑ": 2.7, "hole_masses_by_direction_mₑ": {"at 4° from [10−1]": 2.0, "at 25° from the normal to the ab plane": 2.5, "along b": 4.3}, "hole_density_of_states_mass_mₑ": 2.6, "effective_density_of_valence_states_at_300_K_per_cm3": 1.1e+20, "distance_to_the_next_valence_band_of_its_spin_eV": 0.07}, "structure": {"cell": {"a": 10.655, "b": 6.152, "c": 6.483, "beta": 123.18}, "sites": [["Ra", "2a", 0, 0, 0], ["Ra", "4i", 0.2395, 0, 0.7255], ["Rh", "2d", 0, 0.5, 0.5], ["O", "4i", 0.2954, 0, 0.2182], ["O", "8j", 0.05, 0.2773, 0.3445]], "relaxed_in": "r²SCAN", "starting_structure": "a guess, made by putting other elements into another crystal's structure, with its cell estimated from like compounds, by learned potentials and a fit to DFT's volumes"}, "ground_state": {"method": "r²SCAN", "program": "dft", "energy_above_hull_meV_per_atom": 28, "magnetic_order": "antiferromagnetic"}, "notes_on_the_results": {"notes": ["The gap of these bands, 0.54 eV, is well under HSE06's, 1.34, but HSE06 can overstate the gaps of such compounds, so either may be the nearer.", "The real crystal may be a metal, without these band edges.", "The magnetic cell is twice as large as the crystal's primitive cell. That folds the bands, so the next band can be the same one, brought from another wavevector.", "The remaining notes are on the crystal's structure and ground state.", "Without a U, the gap in r²SCAN of a compound with moments on an open d shell can be several times too narrow."]}, "run_times": {"this_property": ["r²SCAN single point with band energies, 5 runs (20 atoms, 256 k-points, spin-polarised): from 2.1 min (bands at 48 k-points) to 4.1 min (bands at 120 k-points) on 16 vCPUs (Intel Xeon), summing to 16 min.", "BoltzTraP2, band interpolation and Boltzmann transport (20 atoms, 16 bands, 410 irreducible k-points): 8 s on 4 vCPUs (AMD EPYC).", "Together these used 4.3 vCPU-hours."]}}